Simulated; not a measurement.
{"material": "Pm-3m SrTiO₃(110) on Ia-3 Y₂O₃(110)", "family": "junctions of semiconductors and insulators", "design": {"substrate": "Y2O3", "film": "SrTiO3", "fit": 1}, "method": "One abrupt interface between two stoichiometric slabs in vacuum, at 0 K, with the film strained to the substrate. Indices are on the axes of each space group's standard setting. Each crystal was relaxed beforehand in r²SCAN+rVV10 in VASP. The learned potential PET-MAD ranked its faces and endings, and with D3 chose the arrangement, and but for magnetic metals and some other magnets set the film's thinning and inner displacements and each slab's far face, which DFT holds as they are. r²SCAN+rVV10 in our DFT code (PAW, 480 eV, dipole correction) relaxed up to 6 Å on each side of the interface, and the same atoms of each slab alone, for up to three pairs of endings. The values are those of the pair with the highest work of separation less the cost of its two cuts, which is the potential's less what the bare slabs gain in DFT. Band edges are those of the unstrained bulk crystals in HSE06, plus any spin–orbit shift from r²SCAN in VASP, lined up by the atoms' potentials in each slab's middle, and followed to the interface along any field there.", "check_against_measurements": {"summary": "The valence offsets were compared with published measurements on 103 pairs, whatever face was measured, and the conduction offsets on 40, many of them derived from measured gaps. They were 0.91 and 0.93 eV off (root mean square). Half of the valence offsets were within 0.38 eV, but 19 missed by over 1 eV, and the worst by 3.9 eV. Sorted afterwards, those with a face that is said to be made neutral by a partly filled plane, or with a warning of a field, did no better than predicting no change, and those with a gap of over 6 eV were about 1.2 eV off. The work and the dipole are unchecked. About a fifth of the library was added after this comparison: most of its magnets, ordered alloys and semimetals, every crystal of over 24 atoms, and those with Pr, Nd or a noble gas.", "properties": {"valence offset": {"bar": "missed, with a mean error in a change of 0.92 eV, against a bar of 0.35 and 1.76 for predicting no change", "least_change_taken_as_resolved": "0.95 eV"}, "conduction offset": {"bar": "missed, with a mean error in a change of 0.70 eV, against a bar of 0.35 and 1.42 for predicting no change", "least_change_taken_as_resolved": "0.95 eV"}}}, "warnings": ["Only those faces of Y₂O₃ that have small cells were tried, so it may have one of lower energy.", "Nothing tests how far the two crystals would react in time, or whether this interface could be grown. Other faces, endings or oxygen contents can give very different values."], "caution": "Some of these results are doubtful; see the notes after them.", "substrate": {"formula": "Y2O3", "space_group": "Ia-3", "lattice_lengths_A": [10.585, 10.585, 10.585], "face": "(110)", "cells_in_the_ending": 1, "outer_planes_before_relaxing": "Y₃O₃, YO₃ at 0.4 Å, YO₃ at 1.9 Å, Y₃O₂ at 2.2 Å", "on_the_relaxed_bare_face": "each element's outermost atom lies at a depth of 0.0 Å for O and 0.1 Å for Y", "hse06_gap_eV": 5.68, "r2scan_rvv10_gap_without_spin_orbit_coupling_eV": 4.61, "spin_orbit_coupling_included": true, "bare_ionisation_energy_eV": 5.93, "bare_electron_affinity_eV": 0.25}, "film": {"formula": "SrTiO3", "space_group": "Pm-3m", "lattice_lengths_A": [3.902, 3.902, 3.902], "face": "(110)", "cells_in_the_ending": 1, "outer_planes_before_relaxing": "O, SrTiO at 1.4 Å, O₂ at 2.8 Å (the cut goes through a plane of O₂, and leaves it partly filled, with O)", "on_the_relaxed_bare_face": "each element's outermost atom lies at a depth of 0.0 Å for O, 1.0 Å for Ti and 1.2 Å for Sr", "note": "The lattice lengths are the unstrained crystal's, and the bare levels the strained film's.", "hse06_gap_eV": 3.34, "r2scan_rvv10_gap_without_spin_orbit_coupling_eV": 2.27, "spin_orbit_coupling_included": true, "bare_ionisation_energy_eV": 7.63, "bare_electron_affinity_eV": 4.3}, "fit": "4 cells of SrTiO₃(110) on 1 of Y₂O₃(110), with [1-1-2] along [1-1-1], in 79.2 Å² and 240 atoms; the film is strained by −4.1% and −4.1% in the plane and +2.7% along its normal", "values": {"valence_offset_eV": 0.17, "conduction_offset_eV": -2.17, "work_of_separation_J_per_m2": 1.32, "shortest_distance_across_A": 2.18, "interface_dipole_eV": 1.88, "alignment": "straddling (type I), with the lower conduction edge in SrTiO₃ and the higher valence edge in SrTiO₃"}, "standard_errors": {"valence_offset_eV": 0.04, "conduction_offset_eV": 0.04, "interface_dipole_eV": 0.12, "shortest_distance_across_A": 0.03}, "definitions": {"valence_offset_eV": "The film's valence edge less the substrate's.", "conduction_offset_eV": "The film's conduction edge less the substrate's.", "work_of_separation_J_per_m2": "The energy to part the interface into two relaxed slabs, with the film still strained.", "shortest_distance_across_A": "The shortest distance between an atom of the substrate and one of the film.", "interface_dipole_eV": "How far joining raises the film's levels against the substrate's, from where a common vacuum level puts them.", "standard_errors": "Rough allowances for tied endings, a field in a slab, charge in r²SCAN's bands or a semimetal's gap on the k-mesh. They aren't statistical, and leave out the method's own error."}, "search": ["the learned potential PET-MAD, with D3's dispersion, relaxed 32 placings of 2 pairs of endings, and has a work of separation of 1.45 J/m² for this one", "Y₂O₃ ends, before relaxing and in one cell of its face, in Y₃O₃, YO₃ at 0.4 Å, YO₃ at 1.9 Å, Y₃O₂ at 2.2 Å", "SrTiO₃ ends, before relaxing and in one cell of its face, in O, SrTiO at 1.4 Å, O₂ at 2.8 Å (the cut goes through a plane of O₂, and leaves it partly filled, with O)"], "other_endings": ["in the same DFT with Y₂O₃ ending in YO₃, Y₃O₂ at 0.4 Å, O at 0.6 Å, Y₃O₃ at 2.1 Å, which ranks 0.00 J/m² behind: valence offset +0.09 eV, conduction offset −2.25 eV, dipole +1.63 eV and work of separation 1.31 J/m², with a bare ionisation energy of 6.10 eV for Y₂O₃ and O–Y nearest across (its joined cell's furthest atom, of Sr, moved 1.17 Å)", "another pair of endings ties with the first, in this ranking or in the potential's alone, so its values could have come first"], "bonding": "shortest distance across 2.18 Å (O–Y, the film's atom first); contacts within 1.17 times their covalent radii and 0.7 Å of both atoms' shortest: O–Y 5.0 per nm² at 2.18–2.34 Å, Sr–O 7.6 per nm² at 2.57–2.70 Å", "structure": {"cell_A": [[9.167, 0.0, 0.0], [-3.056, 8.643, 0.0], [0.0, 0.0, 51.84]], "symbols": "O Y O O Y Y O O Y O Y O O O Y Y O O O Y O Y O O Y Y O O Y O Y O O O Y Y O O O Y O Y O O Y Y O O Y O Y O O O Y Y O O O Y O Y O O Y Y O O Y O Y O O O Y Y O O O Y O Y O O Y Y O O Y O Y O O O Y Y O O O Y O Sr Ti O O O Sr Ti O O O Sr Ti O O O Sr Ti O O O Sr Ti O O O Sr Ti O O O Sr Ti O O O Sr Ti O O O Sr Ti O O O Sr Ti O O O Sr Ti O O O Sr Ti O O O Sr Ti O O O Sr Ti O O O Sr Ti O O O Sr Ti O O O Sr Ti O O O Sr Ti O O O Sr Ti O O O Sr Ti O O O Sr Ti O O O Sr Ti O O O Sr Ti O O O Sr Ti O O O Sr Ti O O O Sr Ti O O O Sr Ti O O O Sr Ti O O", "substrate_atoms": 100, "positions_from_the_learned_potential_A": [[0.86, 4.26, 6.79], [4.31, 0.22, 6.98], [3.83, 2.34, 6.85], [6.65, 5.92, 7.01], [1.54, 2.23, 7.16], [4.61, 6.53, 7.18], [2.45, 6.98, 7.05], [-0.66, 1.96, 7.36], [-1.24, 4.17, 7.33], [2.27, 0.02, 7.4], [1.72, 5.35, 8.5], [5.25, 7.83, 8.73], [5.25, 0.82, 8.8], [4.04, 5.23, 8.77], [4.41, 3.0, 8.89], [-1.72, 7.27, 8.81], [6.6, 3.38, 9.03], [2.09, 3.11, 9.07], [-0.47, 5.4, 9.03], [7.48, 1.26, 9.14], [-0.73, 8.54, 10.44], [4.38, 6.63, 10.56], [2.06, 6.44, 10.52], [-0.46, 2.31, 10.71], [-1.51, 4.33, 10.78], [4.58, 0.0, 10.8], [6.59, 6.34, 10.85], [4.05, 2.21, 11.02], [1.74, 2.03, 11.01], [6.85, 0.08, 11.11], [-1.33, 7.42, 12.4], [6.58, 3.24, 12.48], [4.05, 5.59, 12.49], [-0.47, 5.26, 12.57], [1.73, 5.68, 12.65], [7.84, 1.36, 12.65], [2.06, 3.47, 12.73], [0.86, 7.84, 12.8], [0.86, 0.81, 12.81], [4.38, 3.38, 12.89], [3.92, 8.64, 14.2], [7.44, 4.46, 14.28], [-2.33, 6.71, 14.28], [3.78, 1.84, 14.44], [4.58, 6.48, 14.52], [1.53, 2.16, 14.52], [-0.73, 2.48, 14.6], [2.33, 6.25, 14.76], [1.73, 8.5, 14.76], [5.25, 4.33, 14.84], [7.84, 0.94, 16.15], [2.19, 3.52, 16.23], [-0.86, 5.12, 16.23], [0.99, 0.85, 16.31], [-1.73, 7.28, 16.39], [4.38, 2.96, 16.39], [0.47, 7.7, 16.47], [5.12, 7.38, 16.55], [5.64, 1.08, 16.55], [1.33, 5.54, 16.63], [5.38, 4.23, 17.94], [1.33, 2.3, 18.02], [8.17, 2.12, 18.02], [2.58, 6.62, 18.18], [4.58, 0.0, 18.26], [-1.53, 4.32, 18.26], [3.53, 2.02, 18.34], [-2.06, 6.52, 18.5], [4.78, 6.34, 18.5], [0.73, 4.41, 18.58], [4.77, 3.1, 19.91], [0.47, 7.56, 19.98], [1.01, 1.27, 19.98], [5.63, 0.93, 20.09], [7.84, 1.35, 20.1], [1.72, 5.68, 20.15], [5.11, 7.79, 20.2], [6.97, 3.51, 20.26], [3.9, 5.13, 20.29], [-1.74, 7.71, 20.34], [0.87, 4.29, 21.72], [4.37, 0.13, 21.82], [3.77, 2.37, 21.78], [6.81, 6.18, 21.88], [1.53, 2.16, 22.06], [4.54, 6.46, 22.04], [2.29, 6.81, 22.1], [8.46, 1.84, 22.19], [-1.35, 4.2, 22.23], [-0.86, 8.64, 22.34], [1.68, 5.19, 23.66], [5.24, 7.71, 23.88], [5.12, 0.73, 23.91], [3.92, 5.11, 23.6], [4.4, 3.02, 23.85], [-1.72, 7.31, 23.76], [6.59, 3.24, 23.7], [2.04, 2.95, 24.14], [-0.59, 5.44, 24.05], [7.31, 1.13, 23.89], [2.32, 0.06, 45.05], [7.49, 4.15, 43.87], [-1.56, 7.54, 44.05], [-0.3, 6.09, 44.28], [6.66, 6.2, 42.59], [-1.02, 8.31, 42.47], [-0.17, 6.27, 41.08], [5.96, 5.22, 41.14], [7.43, 4.06, 41.14], [-0.95, 8.4, 39.71], [6.69, 6.24, 39.71], [7.45, 4.08, 38.3], [-1.71, 7.32, 38.3], [-0.19, 6.24, 38.3], [6.69, 6.24, 36.88], [-0.95, 8.4, 36.88], [-0.19, 6.24, 35.46], [5.93, 5.16, 35.46], [7.45, 4.08, 35.46], [-0.95, 8.4, 34.04], [6.69, 6.24, 34.04], [7.45, 4.08, 32.63], [-1.71, 7.32, 32.63], [-0.19, 6.24, 32.63], [6.71, 6.29, 31.11], [-0.94, 8.47, 31.29], [-0.18, 6.27, 29.99], [5.94, 5.18, 29.7], [7.47, 4.09, 29.9], [-1.17, 8.15, 28.68], [6.46, 5.85, 28.02], [7.49, 4.09, 25.99], [-1.74, 7.31, 27.23], [-0.3, 6.11, 27.02], [-1.11, 8.26, 25.71], [2.32, 6.54, 45.05], [1.38, 1.98, 43.87], [1.49, 5.38, 44.05], [2.76, 3.93, 44.28], [0.54, 4.04, 42.59], [2.04, 6.15, 42.47], [2.88, 4.11, 41.08], [-0.15, 3.06, 41.14], [1.32, 1.9, 41.14], [2.11, 6.24, 39.71], [0.58, 4.08, 39.71], [1.34, 1.92, 38.3], [1.34, 5.16, 38.3], [2.87, 4.08, 38.3], [0.58, 4.08, 36.88], [2.11, 6.24, 36.88], [2.87, 4.08, 35.46], [-0.19, 3.0, 35.46], [1.34, 1.92, 35.46], [2.11, 6.24, 34.04], [0.58, 4.08, 34.04], [1.34, 1.92, 32.63], [1.34, 5.16, 32.63], [2.87, 4.08, 32.63], [0.62, 4.11, 31.1], [2.14, 6.28, 31.3], [2.9, 4.12, 29.99], [-0.18, 3.05, 29.69], [1.36, 1.95, 29.74], [1.89, 5.99, 28.7], [0.27, 3.76, 27.98], [1.37, 1.92, 26.41], [1.35, 5.18, 27.22], [2.75, 3.89, 27.14], [2.01, 6.1, 25.72], [-0.74, 2.22, 45.05], [4.44, 6.31, 43.87], [7.61, 1.06, 44.05], [5.81, 8.25, 44.28], [3.6, 8.36, 42.59], [8.15, 1.83, 42.47], [5.94, 8.43, 41.08], [2.9, 7.38, 41.14], [4.38, 6.22, 41.14], [8.22, 1.92, 39.71], [3.63, 8.4, 39.71], [4.4, 6.24, 38.3], [7.45, 0.84, 38.3], [5.93, 8.4, 38.3], [3.63, 8.4, 36.88], [8.22, 1.92, 36.88], [5.93, 8.4, 35.46], [2.87, 7.32, 35.46], [4.4, 6.24, 35.46], [8.22, 1.92, 34.04], [3.63, 8.4, 34.04], [4.4, 6.24, 32.63], [7.45, 0.84, 32.63], [5.93, 8.4, 32.63], [3.66, 8.43, 31.12], [8.27, 1.95, 31.29], [5.93, 8.44, 30.0], [2.88, 7.34, 29.71], [4.4, 6.24, 29.82], [8.0, 1.66, 28.69], [3.33, 8.09, 28.05], [4.39, 6.25, 25.88], [7.45, 0.85, 27.22], [5.73, 8.16, 27.01], [8.22, 1.78, 25.76], [5.37, 4.38, 45.05], [1.38, 8.47, 43.87], [4.55, 3.22, 44.05], [5.81, 1.76, 44.28], [3.6, 1.88, 42.59], [5.1, 3.99, 42.47], [5.94, 1.94, 41.08], [2.9, 0.9, 41.14], [1.32, 8.38, 41.14], [5.16, 4.08, 39.71], [3.63, 1.92, 39.71], [1.34, 8.4, 38.3], [4.4, 3.0, 38.3], [5.93, 1.92, 38.3], [3.63, 1.92, 36.88], [5.16, 4.08, 36.88], [5.93, 1.92, 35.46], [2.87, 0.84, 35.46], [1.34, 8.4, 35.46], [5.16, 4.08, 34.04], [3.63, 1.92, 34.04], [1.34, 8.4, 32.63], [4.4, 3.0, 32.63], [5.93, 1.92, 32.63], [3.65, 1.97, 31.11], [5.19, 4.14, 31.32], [5.96, 1.93, 30.05], [2.89, 0.86, 29.72], [1.33, 8.39, 29.89], [5.02, 3.74, 28.76], [3.45, 1.5, 28.01], [1.3, 8.37, 26.29], [4.44, 3.02, 27.27], [5.8, 1.69, 26.82], [5.06, 3.99, 25.87]], "relaxed_positions_A": [[0.86, 4.26, 6.79], [4.31, 0.22, 6.98], [3.83, 2.34, 6.85], [6.65, 5.92, 7.01], [1.54, 2.23, 7.16], [4.61, 6.53, 7.18], [2.45, 6.98, 7.05], [-0.66, 1.96, 7.36], [-1.24, 4.17, 7.33], [2.27, 0.02, 7.4], [1.72, 5.35, 8.5], [5.25, 7.83, 8.73], [5.25, 0.82, 8.8], [4.04, 5.23, 8.77], [4.41, 3.0, 8.89], [-1.72, 7.27, 8.81], [6.6, 3.38, 9.03], [2.09, 3.11, 9.07], [-0.47, 5.4, 9.03], [7.48, 1.26, 9.14], [-0.73, 8.54, 10.44], [4.38, 6.63, 10.56], [2.06, 6.44, 10.52], [-0.46, 2.31, 10.71], [-1.51, 4.33, 10.78], [4.58, 0.0, 10.8], [6.59, 6.34, 10.85], [4.05, 2.21, 11.02], [1.74, 2.03, 11.01], [6.85, 0.08, 11.11], [-1.33, 7.42, 12.4], [6.58, 3.24, 12.48], [4.05, 5.59, 12.49], [-0.47, 5.26, 12.57], [1.73, 5.68, 12.65], [7.84, 1.36, 12.65], [2.06, 3.47, 12.73], [0.86, 7.84, 12.8], [0.86, 0.81, 12.81], [4.38, 3.38, 12.89], [3.92, 8.64, 14.2], [7.44, 4.46, 14.28], [-2.33, 6.71, 14.28], [3.78, 1.84, 14.44], [4.58, 6.48, 14.52], [1.53, 2.16, 14.52], [-0.73, 2.48, 14.6], [2.33, 6.25, 14.76], [1.73, 8.5, 14.76], [5.25, 4.33, 14.84], [7.84, 0.94, 16.15], [2.19, 3.52, 16.23], [-0.86, 5.12, 16.23], [0.99, 0.85, 16.31], [-1.73, 7.28, 16.39], [4.38, 2.96, 16.39], [0.47, 7.7, 16.47], [5.12, 7.38, 16.55], [5.64, 1.08, 16.55], [1.33, 5.54, 16.63], [5.38, 4.23, 17.94], [1.33, 2.3, 18.02], [8.17, 2.12, 18.02], [2.58, 6.62, 18.18], [4.58, 0.0, 18.26], [-1.53, 4.32, 18.26], [3.53, 2.02, 18.34], [-2.06, 6.52, 18.5], [4.78, 6.34, 18.5], [0.73, 4.41, 18.58], [4.78, 3.1, 19.9], [0.47, 7.57, 19.98], [1.01, 1.27, 19.98], [5.63, 0.93, 20.09], [7.84, 1.35, 20.1], [1.72, 5.68, 20.14], [5.11, 7.79, 20.2], [6.97, 3.52, 20.27], [3.9, 5.13, 20.29], [-1.74, 7.72, 20.34], [0.88, 4.29, 21.72], [4.37, 0.13, 21.8], [3.77, 2.37, 21.77], [6.81, 6.18, 21.88], [1.53, 2.16, 22.05], [4.54, 6.47, 22.03], [2.29, 6.81, 22.1], [8.46, 1.85, 22.19], [-1.34, 4.2, 22.23], [-0.87, 8.64, 22.33], [1.69, 5.2, 23.65], [5.23, 7.72, 23.87], [5.11, 0.73, 23.9], [3.92, 5.1, 23.59], [4.4, 3.02, 23.84], [-1.73, 7.31, 23.75], [6.59, 3.23, 23.69], [2.05, 2.95, 24.15], [-0.59, 5.44, 24.05], [7.31, 1.13, 23.88], [2.32, 0.06, 45.05], [7.5, 4.14, 43.87], [-1.56, 7.54, 44.04], [-0.3, 6.08, 44.28], [6.66, 6.19, 42.58], [-1.01, 8.31, 42.47], [-0.17, 6.26, 41.08], [5.96, 5.21, 41.14], [7.44, 4.06, 41.14], [-0.95, 8.4, 39.71], [6.69, 6.24, 39.71], [7.45, 4.08, 38.29], [-1.71, 7.32, 38.29], [-0.18, 6.24, 38.29], [6.69, 6.24, 36.87], [-0.95, 8.4, 36.87], [-0.18, 6.24, 35.46], [5.93, 5.16, 35.46], [7.45, 4.08, 35.46], [-0.95, 8.4, 34.04], [6.69, 6.24, 34.04], [7.45, 4.08, 32.62], [-1.71, 7.32, 32.62], [-0.18, 6.24, 32.62], [6.71, 6.28, 31.11], [-0.94, 8.46, 31.28], [-0.18, 6.27, 29.98], [5.95, 5.17, 29.69], [7.47, 4.1, 29.9], [-1.18, 8.15, 28.67], [6.47, 5.83, 28.0], [7.49, 4.08, 25.99], [-1.74, 7.31, 27.22], [-0.28, 6.13, 27.04], [-1.12, 8.26, 25.7], [2.32, 6.54, 45.05], [1.38, 1.98, 43.87], [1.5, 5.38, 44.04], [2.76, 3.92, 44.28], [0.55, 4.03, 42.58], [2.04, 6.15, 42.47], [2.88, 4.1, 41.08], [-0.15, 3.05, 41.14], [1.32, 1.89, 41.14], [2.11, 6.24, 39.71], [0.58, 4.08, 39.71], [1.34, 1.92, 38.29], [1.34, 5.16, 38.29], [2.87, 4.08, 38.29], [0.58, 4.08, 36.87], [2.11, 6.24, 36.87], [2.87, 4.08, 35.46], [-0.18, 3.0, 35.46], [1.34, 1.92, 35.46], [2.11, 6.24, 34.04], [0.58, 4.08, 34.04], [1.34, 1.92, 32.62], [1.34, 5.16, 32.62], [2.87, 4.08, 32.62], [0.62, 4.11, 31.1], [2.14, 6.27, 31.29], [2.9, 4.11, 29.98], [-0.18, 3.03, 29.68], [1.36, 1.96, 29.75], [1.89, 5.97, 28.7], [0.27, 3.75, 27.96], [1.37, 1.92, 26.4], [1.36, 5.18, 27.21], [2.76, 3.89, 27.12], [2.0, 6.11, 25.71], [-0.74, 2.22, 45.05], [4.44, 6.3, 43.87], [7.61, 1.06, 44.04], [5.82, 8.24, 44.28], [3.6, 8.35, 42.58], [8.15, 1.82, 42.47], [5.94, 8.42, 41.08], [2.9, 7.37, 41.14], [4.38, 6.22, 41.14], [8.22, 1.92, 39.71], [3.63, 8.4, 39.71], [4.4, 6.24, 38.29], [7.45, 0.84, 38.29], [5.93, 8.4, 38.29], [3.63, 8.4, 36.87], [8.22, 1.92, 36.87], [5.93, 8.4, 35.46], [2.87, 7.32, 35.46], [4.4, 6.24, 35.46], [8.22, 1.92, 34.04], [3.63, 8.4, 34.04], [4.4, 6.24, 32.62], [7.45, 0.84, 32.62], [5.93, 8.4, 32.62], [3.66, 8.42, 31.13], [8.27, 1.95, 31.28], [5.93, 8.43, 30.0], [2.88, 7.33, 29.7], [4.41, 6.25, 29.82], [8.0, 1.65, 28.68], [3.32, 8.09, 28.05], [4.38, 6.24, 25.86], [7.45, 0.84, 27.21], [5.72, 8.15, 27.01], [8.23, 1.78, 25.75], [5.37, 4.38, 45.05], [1.38, 8.46, 43.87], [4.55, 3.22, 44.04], [5.82, 1.76, 44.28], [3.6, 1.87, 42.58], [5.1, 3.99, 42.47], [5.94, 1.94, 41.08], [2.9, 0.89, 41.14], [1.32, 8.38, 41.14], [5.16, 4.08, 39.71], [3.63, 1.92, 39.71], [1.34, 8.4, 38.29], [4.4, 3.0, 38.29], [5.93, 1.92, 38.29], [3.63, 1.92, 36.87], [5.16, 4.08, 36.87], [5.93, 1.92, 35.46], [2.87, 0.84, 35.46], [1.34, 8.4, 35.46], [5.16, 4.08, 34.04], [3.63, 1.92, 34.04], [1.34, 8.4, 32.62], [4.4, 3.0, 32.62], [5.93, 1.92, 32.62], [3.65, 1.96, 31.11], [5.19, 4.13, 31.31], [5.95, 1.91, 30.04], [2.89, 0.85, 29.71], [1.33, 8.39, 29.89], [5.02, 3.73, 28.76], [3.45, 1.49, 28.0], [1.28, 8.36, 26.27], [4.45, 3.01, 27.25], [5.8, 1.68, 26.8], [5.07, 3.99, 25.87]], "largest_force_eV_per_A": 0.014}, "notes_on_the_results": {"warnings": ["In the slab of SrTiO₃, the elements' potentials have shifted from the bulk's by amounts that differ by 0.43 eV, and their mean places its edges.", "SrTiO₃'s bare levels, and so the dipole, are those of its partly filled plane, and may be far from a real surface's. So may the line-up, where the crystals hardly bond."]}, "run_times": ["structure search with the learned potential PET-MAD and D3 (240 atoms): 846 s on 16 vCPUs (AMD EPYC).", "r²SCAN+rVV10 potentials and edges of a bulk crystal in our DFT code, 2 runs (5 to 40 atoms): 4 to 9 s each on 16 vCPUs (AMD EPYC).", "HSE06 band edges of a bulk crystal in our DFT code (40 atoms): 12 s on 60 vCPUs (AMD EPYC).", "HSE06 band edges of a bulk crystal in our DFT code (5 atoms): 5 s on 16 vCPUs (Intel Xeon).", "r²SCAN+rVV10 relaxation of a slab in our DFT code, 5 runs (100 to 240 atoms): 51 to 684 s each on 16 vCPUs (AMD EPYC).", "r²SCAN+rVV10 single point of a slab in our DFT code, 2 runs (240 atoms): 299 to 356 s each on 60 vCPUs (AMD EPYC).", "r²SCAN+rVV10 single point of a slab in our DFT code, 3 runs (100 to 140 atoms): 76 to 291 s each on 16 vCPUs (AMD EPYC, Intel Xeon)."]}